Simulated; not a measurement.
{"material": "amorphous As₂₄Te₇₆", "family": "chalcogenide glasses", "design": {"Ge": 0, "As": 24, "Sb": 0, "Si": 0, "Ga": 0, "chalcogens": {"Te": 100}}, "nominal_atomic_percent": {"As": 24, "Te": 76.0}, "method": "One small cell of this glass, which a learned potential quenched from the melt. r²SCAN-D3 in the DFT code relaxed the atoms without spin, in a cell whose volume the potential had set, and HSE06 was run on the result. A gap lies between a cell's highest filled and lowest empty levels at Γ. The gap without tail states leaves about four orbitals per hundred atoms out of each band. The formation energy is from the elements' crystals, with no correction. The quench is many orders of magnitude faster than any real melt's, and the glass has no hydrogen or pores, so a deposited film may be denser or lighter. This composition may crystallise or unmix when it is really melted. In tests r²SCAN-D3 lowered the potential's resting cells by 20 to 75 meV/atom, so the potential's structures are approximate.", "check_against_measurements": "None of these values has been checked against measurements.", "atoms_in_the_cell": {"As": 20, "Te": 63}, "shows_crystalline_order": false, "formation_energy_ev_per_atom": 0.112, "r2scan_gap_ev": 0.673, "r2scan_gap_without_tail_states_ev": 1.018, "hse06_gap_ev": 0.959, "hse06_gap_without_tail_states_ev": 1.355, "relaxation": {"converged": true, "steps": 24, "energy_change_ev": -3.551, "largest_force_left_ev_per_angstrom": 0.048}, "structure_from_the_learned_potential": {"cubic_cell_side_angstrom": 14.111, "positions_angstrom": {"As": [[11.98, 6.071, 0.828], [6.692, 3.043, 6.129], [3.173, 9.853, 5.244], [13.49, 9.014, 4.499], [6.596, 11.395, 13.553], [4.254, 7.537, 0.161], [10.519, 7.716, 3.255], [9.867, 5.427, 6.091], [1.398, 10.43, 10.638], [11.164, 11.964, 9.122], [11.141, 3.941, 1.879], [13.372, 9.124, 10.994], [0.646, 9.19, 0.743], [4.199, 9.245, 1.981], [0.529, 12.439, 4.525], [4.979, 10.074, 12.15], [6.592, 9.826, 1.343], [10.909, 12.414, 4.477], [12.754, 13.246, 5.95], [0.853, 10.437, 5.967]], "Te": [[1.126, 7.71, 2.956], [2.329, 8.576, 9.006], [8.794, 11.585, 7.999], [9.279, 2.888, 5.661], [2.734, 13.909, 6.193], [1.873, 1.495, 1.144], [10.75, 0.363, 2.83], [6.819, 9.66, 10.28], [12.792, 1.749, 8.928], [7.337, 9.439, 5.224], [12.634, 1.348, 12.813], [4.856, 3.384, 0.527], [7.648, 7.036, 10.088], [9.305, 13.063, 0.796], [2.597, 11.04, 0.933], [10.403, 9.551, 1.305], [7.511, 13.947, 11.059], [5.777, 1.919, 3.917], [0.716, 0.414, 10.542], [8.978, 13.57, 6.112], [5.838, 2.055, 11.285], [2.375, 6.184, 5.733], [7.419, 11.466, 3.276], [5.249, 5.674, 11.034], [4.365, 12.219, 10.681], [12.894, 1.558, 4.927], [12.875, 5.128, 11.171], [2.932, 13.705, 12.524], [10.137, 9.126, 5.49], [3.174, 2.229, 4.805], [4.221, 1.686, 9.052], [6.385, 0.81, 7.505], [3.962, 5.534, 8.1], [12.211, 5.323, 4.791], [11.987, 9.468, 8.779], [11.042, 5.143, 8.509], [12.677, 11.037, 12.682], [13.811, 13.907, 0.668], [9.814, 1.216, 10.095], [8.53, 8.209, 13.831], [6.758, 5.094, 13.493], [10.331, 2.568, 13.843], [10.593, 6.374, 12.713], [5.017, 6.222, 4.442], [0.353, 3.477, 2.394], [14.058, 4.825, 13.874], [8.483, 4.39, 1.969], [13.019, 11.012, 2.808], [7.361, 0.969, 0.676], [4.255, 10.012, 7.646], [2.783, 4.122, 11.955], [1.335, 4.877, 9.746], [8.006, 6.751, 3.369], [0.754, 12.289, 8.846], [6.354, 6.603, 6.96], [8.847, 3.831, 9.794], [5.143, 13.287, 0.659], [0.533, 2.482, 6.972], [13.656, 6.252, 7.012], [10.25, 11.828, 11.603], [3.358, 5.523, 1.685], [1.987, 7.881, 12.95], [4.215, 12.191, 4.555]]}}, "structure_relaxed_by_dft": {"cubic_cell_side_angstrom": 14.111, "positions_angstrom": {"As": [[11.567, 6.274, 0.547], [6.671, 3.289, 6.197], [3.156, 9.901, 5.238], [13.503, 8.995, 4.549], [6.602, 11.244, 13.808], [4.108, 7.329, 0.049], [10.669, 7.899, 3.103], [9.932, 5.684, 6.306], [1.446, 10.5, 10.623], [11.115, 11.87, 9.532], [10.909, 4.02, 1.339], [13.536, 9.044, 10.827], [0.55, 9.376, 0.771], [4.057, 8.874, 2.041], [0.56, 12.424, 4.111], [4.969, 10.297, 12.171], [6.391, 9.57, 1.522], [10.825, 12.757, 4.373], [12.907, 13.361, 5.611], [0.842, 10.605, 5.779]], "Te": [[0.702, 7.589, 2.709], [2.686, 8.549, 9.234], [9.116, 11.555, 7.835], [9.224, 3.224, 5.545], [2.525, 14.056, 6.507], [1.714, 1.0, 1.753], [10.47, 0.747, 2.884], [6.861, 10.014, 10.343], [12.827, 1.813, 8.634], [7.476, 9.349, 5.315], [13.154, 0.897, 12.274], [4.66, 3.274, 0.546], [7.42, 7.265, 10.263], [9.832, 13.447, 0.591], [2.68, 10.893, 1.209], [10.001, 9.811, 1.356], [7.461, 14.024, 10.529], [6.015, 1.384, 4.456], [1.082, 0.374, 10.392], [9.447, 13.879, 6.38], [5.999, 2.582, 10.958], [3.009, 5.872, 5.442], [6.821, 11.328, 3.425], [4.832, 5.283, 11.192], [4.522, 12.504, 10.753], [13.179, 1.839, 5.257], [12.436, 4.228, 11.551], [2.779, 13.644, 12.544], [10.278, 9.312, 5.331], [3.362, 2.018, 4.787], [4.239, 1.471, 8.909], [6.471, 0.217, 7.838], [3.98, 5.544, 8.098], [12.196, 5.43, 4.892], [12.004, 9.495, 8.777], [10.826, 5.369, 8.734], [12.628, 10.893, 12.491], [13.93, 13.545, 0.372], [9.828, 1.426, 10.103], [8.564, 8.074, 13.865], [6.85, 4.786, 13.881], [10.477, 2.727, 13.198], [10.502, 6.755, 12.307], [5.74, 5.434, 4.747], [13.911, 2.746, 2.624], [13.761, 5.098, 13.825], [8.333, 4.227, 2.13], [12.936, 11.186, 2.553], [7.638, 0.815, 14.032], [4.26, 10.098, 7.631], [2.436, 3.909, 11.783], [0.874, 5.301, 9.938], [8.254, 6.823, 3.39], [0.646, 12.176, 8.789], [6.618, 6.579, 7.576], [8.514, 3.925, 9.564], [5.471, 13.317, 0.824], [0.683, 3.534, 7.78], [13.969, 6.966, 6.403], [9.991, 10.974, 11.739], [3.28, 5.432, 1.68], [1.879, 7.922, 12.979], [4.253, 12.305, 4.913]]}}, "run_times": ["a learned potential's quench at 0.5 K/ps in LAMMPS, 4 melts to a run, 4 runs (400 atoms): 7,395 to 7,590 s each on 4 vCPUs (AMD EPYC).", "a learned potential's quench of 6 small cells in LAMMPS (82 atoms): 270 s on 4 vCPUs (AMD EPYC).", "r²SCAN-D3 relaxation, 6 runs (77 to 83 atoms): 278 to 567 s each on 16 vCPUs (AMD EPYC, Intel Xeon).", "r²SCAN-D3 single point, 6 runs (77 to 83 atoms): 11 to 17 s each on 16 vCPUs (AMD EPYC).", "HSE06 single point, 6 runs (77 to 83 atoms): 38 to 57 s each on 16 vCPUs (AMD EPYC)."]}